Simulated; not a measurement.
{"material": "Cmcm Fe₃Al₂Si₄(001) on R-3m Tl₂O(0001)", "family": "metals on semiconductors and insulators", "design": {"substrate": "Tl2O", "film": "Fe3Al2Si4", "fit": 1}, "method": "One abrupt interface between two stoichiometric slabs in vacuum, at 0 K, with the film strained to the substrate. Indices are on the axes of each space group's standard setting. Each crystal was relaxed beforehand in r²SCAN+rVV10 in VASP. The learned potential PET-MAD ranked its faces and endings, and with D3 chose the arrangement, and but for magnetic metals and some other magnets set the film's thinning and inner displacements and each slab's far face, which DFT holds as they are. r²SCAN+rVV10 in our DFT code (PAW, 480 eV, dipole correction) relaxed up to 6 Å on each side of the interface, and the same atoms of each slab alone, for up to three pairs of endings. The values are those of the pair with the highest work of separation less the cost of its two cuts, which is the potential's less what the bare slabs gain in DFT. Band edges are those of the unstrained bulk crystals in HSE06, plus any spin–orbit shift from r²SCAN in VASP, lined up by the atoms' potentials in each slab's middle, and followed to the interface along any field there.", "check_against_measurements": {"summary": "The barriers were compared with published measurements on 249 pairs, whatever face was measured and with a pair's two barriers related by its measured gap, and were 0.45 eV off for electrons and 0.53 for holes (root mean square), with the largest misses on wide gaps. Their differences between two substrates under one metal beat predicting none, though for electrons only narrowly without the gaps of over 5 eV, but those between two metals on one substrate didn't: they were 0.44 eV off against 0.38, though 70% of those measured at 0.2 eV or more had the right sign. The works were compared with those of 62 pairs, mostly from liquid drops on ceramics or glass and then raised by 28% (the median by which the solid metals' calculated surface energies exceed their liquids' measured surface tensions), and were 0.76 J/m² too high on average, most of all on nitrides, SiC and diamond, and their differences were worse than predicting none (1.04 against 0.54 J/m²). The dipole is unchecked. Where two metals' barriers were calculated to differ by 0.65 eV or more, the measured difference was typically a third of that, so a ranking of metals is the calculation's, and may not hold in real contacts. The 25 electron barriers that were calculated at 0.6 eV or less, with 1.5 eV or more for holes, were 0.5 eV too low on average. About a fifth of the library was added after this comparison: most of its magnets, ordered alloys and semimetals, every crystal of over 24 atoms, and those with Pr, Nd or a noble gas. Eleven electron barriers with those metals, seven of them Cr's, were then 0.77 eV off, or 0.43 without Cr on BN, which was 2.2 eV too low. Three more were stopped unfinished.", "properties": {"electron barrier": {"bar": "missed, with an error in a change of substrate of 0.63 eV, against a bar of 0.40 and 1.31 for predicting no change", "least_change_taken_as_resolved": "0.65 eV"}, "hole barrier": {"bar": "missed, with an error in a change of substrate of 0.80 eV, against a bar of 0.40 and 1.71 for predicting no change", "least_change_taken_as_resolved": "0.8 eV"}}, "failed": {"a barrier's change between two metals on one substrate": "an error of 0.44 eV, against a bar of 0.40 and 0.38 for predicting no change", "work of separation": "an error in a change of 1.04 J/m², against a bar of 0.45 and 0.54 for predicting no change"}}, "known_limit": "Against measurements of liquid metals on crystals with a gap, this method's works of separation did worse than predicting no change. They are those of ideal, clean faces, and can be many times the measured ones, above all on diamond, SiC and nitrides. Our DFT code often warns that a k-mesh, which is shifted off Γ, lacks the crystal's symmetry. For 107 bulk crystals with that warning, the HSE06 gaps were within 0.1 eV of VASP's. Its effect on the slabs is untested.", "warnings": ["Nothing tests how far the two crystals would react in time, or whether this interface could be grown. Other faces, endings or oxygen contents can give very different values."], "caution": "Some of these results are doubtful; see the notes after them.", "substrate": {"formula": "Tl2O", "space_group": "R-3m", "lattice_lengths_A": [3.512, 3.512, 38.201], "face": "(0001)", "cells_in_the_ending": 1, "outer_planes_before_relaxing": "Tl, O at 1.5 Å", "on_the_relaxed_bare_face": "each element's outermost atom lies at a depth of 0.0 Å for Tl and 1.5 Å for O", "hse06_gap_eV": 0.96, "r2scan_rvv10_gap_without_spin_orbit_coupling_eV": 0.79, "spin_orbit_coupling_included": true, "bare_ionisation_energy_eV": 5.11, "bare_electron_affinity_eV": 4.15}, "film": {"formula": "Fe3Al2Si4", "space_group": "Cmcm", "lattice_lengths_A": [3.621, 12.104, 9.961], "face": "(001)", "cells_in_the_ending": 1, "outer_planes_before_relaxing": "FeAl, FeSi₂ at 1.4 Å, FeAl at 2.7 Å", "on_the_relaxed_bare_face": "each element's outermost atom lies at a depth of 0.0 Å for Al, 0.3 Å for Fe and 1.2 Å for Si", "note": "The lattice lengths are the unstrained crystal's, and the bare levels the strained film's.", "bare_work_function_eV": 3.96}, "fit": "2 cells of Fe₃Al₂Si₄(001) on 4 of Tl₂O(0001), with [100] along [1-210], in 42.7 Å² and 102 atoms; the film is strained by +0.5% and −3.0% in the plane and +1.2% along its normal", "values": {"electron_barrier_eV": -0.24, "hole_barrier_eV": 1.2, "work_of_separation_J_per_m2": 1.3, "shortest_distance_across_A": 2.55, "interface_dipole_eV": 0.05}, "standard_errors": {"electron_barrier_eV": 0.24, "hole_barrier_eV": 0.24, "interface_dipole_eV": 0.24}, "definitions": {"electron_barrier_eV": "The substrate's conduction edge less the Fermi level.", "hole_barrier_eV": "The Fermi level less the substrate's valence edge.", "work_of_separation_J_per_m2": "The energy to part the interface into two relaxed slabs, with the film still strained.", "shortest_distance_across_A": "The shortest distance between an atom of the substrate and one of the film.", "interface_dipole_eV": "How far joining raises the film's levels against the substrate's, from where a common vacuum level puts them.", "standard_errors": "Rough allowances for tied endings, a field in a slab, charge in r²SCAN's bands or a semimetal's gap on the k-mesh. They aren't statistical, and leave out the method's own error."}, "search": ["the learned potential PET-MAD, with D3's dispersion, relaxed 96 placings of 6 pairs of endings, and has a work of separation of 1.21 J/m² for this one", "Tl₂O ends, before relaxing and in one cell of its face, in Tl, O at 1.5 Å", "Fe₃Al₂Si₄ ends, before relaxing and in one cell of its face, in FeAl, FeSi₂ at 1.4 Å, FeAl at 2.7 Å"], "other_endings": ["in the same DFT with Tl₂O ending in another arrangement of the same planes, which ranks 0.01 J/m² behind: electron barrier −0.27 eV, hole barrier 1.23 eV, dipole +0.11 eV and work of separation 1.30 J/m², with a bare ionisation energy of 5.08 eV for Tl₂O and Fe–Tl nearest across (its joined cell's furthest atom, of O, moved 0.47 Å; less sure, for charge in r²SCAN's own bands and a negative barrier)", "in the same DFT with Fe₃Al₂Si₄ ending in Si₂, FeAl at 1.3 Å, FeSi₂ at 2.6 Å, which ranks 0.59 J/m² behind: electron barrier −0.14 eV, hole barrier 1.10 eV, dipole +0.76 eV and work of separation 0.73 J/m², with a bare work function of 4.77 eV for Fe₃Al₂Si₄ and Si–Tl nearest across (its joined cell's furthest atom, of O, moved 0.45 Å; less sure, for charge in r²SCAN's own bands and a negative barrier)", "another pair of endings ties with the first, in this ranking or in the potential's alone, so its values could have come first"], "bonding": "shortest distance across 2.55 Å (Fe–Tl, the film's atom first); contacts within 1.17 times their covalent radii and 0.7 Å of both atoms' shortest: Fe–Tl 4.7 per nm² at 2.55 Å, Al–Tl 4.7 per nm² at 2.74 Å", "structure": {"cell_A": [[3.512, 0.0, 0.0], [0.0, 12.168, 0.0], [0.0, 0.0, 51.84]], "symbols": "Tl O Tl Tl O Tl Tl O Tl Tl O Tl Tl O Tl Tl O Tl Tl O Tl Tl O Tl Tl O Tl Tl O Tl Tl O Tl Tl O Tl Tl O Tl Tl O Tl Tl O Tl Tl O Tl Si Si Al Fe Fe Si Si Fe Al Si Si Al Fe Fe Si Si Fe Al Si Si Al Fe Fe Si Si Fe Al Si Si Al Fe Fe Si Si Fe Al Si Si Al Fe Fe Si Si Fe Al Si Si Al Fe Fe Si Si Fe Al", "substrate_atoms": 48, "positions_from_the_learned_potential_A": [[1.76, 1.01, 6.73], [1.75, 3.04, 8.24], [3.51, 2.03, 9.75], [1.76, 3.04, 13.1], [0.0, 2.03, 14.61], [1.76, 1.01, 16.12], [0.0, 0.0, 19.47], [3.51, 2.03, 20.98], [1.76, 1.01, 22.49], [0.12, 1.98, 25.77], [2.16, 0.93, 27.41], [1.82, 3.05, 28.69], [3.51, 4.05, 6.73], [3.51, 6.08, 8.24], [1.76, 5.07, 9.75], [3.51, 6.08, 13.1], [1.76, 5.07, 14.61], [3.51, 4.06, 16.12], [1.76, 3.04, 19.47], [1.76, 5.07, 20.98], [0.0, 4.06, 22.49], [1.73, 5.09, 25.8], [3.43, 3.97, 27.29], [0.1, 6.04, 28.97], [1.76, 7.09, 6.73], [1.75, 9.12, 8.24], [3.51, 8.11, 9.75], [1.76, 9.13, 13.1], [0.0, 8.11, 14.61], [1.76, 7.1, 16.12], [0.0, 6.08, 19.47], [3.51, 8.11, 20.98], [1.76, 7.1, 22.49], [3.46, 8.06, 25.79], [1.44, 7.02, 27.42], [1.77, 9.14, 28.71], [3.51, 10.14, 6.73], [3.51, 12.16, 8.24], [1.76, 11.15, 9.75], [3.51, 12.17, 13.1], [1.76, 11.15, 14.61], [3.51, 10.14, 16.12], [1.76, 9.13, 19.47], [1.76, 11.15, 20.98], [0.0, 10.14, 22.49], [1.86, 11.18, 25.8], [0.16, 10.06, 27.31], [3.51, 12.13, 28.97], [0.94, 5.66, 45.11], [2.7, 3.76, 45.05], [0.94, 2.14, 44.17], [2.7, 5.74, 43.8], [2.7, 3.27, 42.61], [0.95, 4.62, 42.61], [0.94, 7.01, 42.65], [2.7, 5.76, 41.35], [0.95, 2.17, 41.22], [2.7, 3.69, 40.26], [0.95, 5.39, 39.96], [2.7, 6.92, 39.01], [0.95, 3.32, 38.85], [0.94, 5.84, 37.6], [2.7, 4.43, 37.6], [2.7, 2.09, 37.6], [0.95, 3.33, 36.37], [2.7, 6.91, 36.18], [0.95, 5.39, 35.24], [2.71, 3.7, 34.93], [0.95, 2.16, 33.99], [2.7, 5.76, 33.85], [2.72, 3.28, 32.67], [0.97, 4.66, 32.35], [0.95, 7.03, 32.49], [2.74, 5.88, 31.36], [0.95, 2.28, 31.19], [2.7, 11.74, 45.11], [0.94, 9.85, 45.05], [2.7, 8.23, 44.17], [0.94, 11.82, 43.8], [0.95, 9.35, 42.61], [2.7, 10.7, 42.61], [2.7, 0.93, 42.65], [0.95, 11.84, 41.35], [2.7, 8.25, 41.22], [0.95, 9.78, 40.26], [2.7, 11.47, 39.96], [0.95, 0.83, 39.01], [2.7, 9.41, 38.85], [2.7, 11.92, 37.6], [0.94, 10.51, 37.6], [0.95, 8.17, 37.6], [2.7, 9.42, 36.37], [0.94, 0.83, 36.18], [2.7, 11.48, 35.24], [0.94, 9.78, 34.93], [2.69, 8.24, 33.99], [0.94, 11.84, 33.85], [0.92, 9.37, 32.67], [2.68, 10.74, 32.36], [2.69, 0.95, 32.48], [0.9, 11.96, 31.35], [2.69, 8.37, 31.19]], "relaxed_positions_A": [[1.76, 1.01, 6.73], [1.75, 3.04, 8.24], [3.51, 2.03, 9.75], [1.76, 3.04, 13.1], [0.0, 2.03, 14.61], [1.76, 1.01, 16.12], [0.0, 0.0, 19.47], [3.51, 2.03, 20.98], [1.76, 1.01, 22.49], [0.13, 1.97, 25.8], [2.21, 0.91, 27.44], [1.83, 3.05, 28.7], [3.51, 4.05, 6.73], [3.51, 6.08, 8.24], [1.76, 5.07, 9.75], [3.51, 6.08, 13.1], [1.76, 5.07, 14.61], [3.51, 4.06, 16.12], [1.76, 3.04, 19.47], [1.76, 5.07, 20.98], [0.0, 4.06, 22.49], [1.71, 5.1, 25.81], [3.41, 3.97, 27.28], [0.08, 6.01, 28.99], [1.76, 7.09, 6.73], [1.75, 9.12, 8.24], [3.51, 8.11, 9.75], [1.76, 9.13, 13.1], [0.0, 8.11, 14.61], [1.76, 7.1, 16.12], [0.0, 6.08, 19.47], [3.51, 8.11, 20.98], [1.76, 7.1, 22.49], [3.45, 8.06, 25.8], [1.39, 6.99, 27.43], [1.77, 9.14, 28.7], [3.51, 10.14, 6.73], [3.51, 12.16, 8.24], [1.76, 11.15, 9.75], [3.51, 12.17, 13.1], [1.76, 11.15, 14.61], [3.51, 10.14, 16.12], [1.76, 9.13, 19.47], [1.76, 11.15, 20.98], [0.0, 10.14, 22.49], [1.88, 11.18, 25.81], [0.18, 10.05, 27.28], [3.53, 12.09, 29.0], [0.94, 5.65, 45.12], [2.69, 3.75, 45.07], [0.94, 2.13, 44.18], [2.69, 5.73, 43.81], [2.7, 3.26, 42.62], [0.94, 4.61, 42.62], [0.94, 7.0, 42.66], [2.69, 5.75, 41.37], [0.94, 2.16, 41.23], [2.69, 3.68, 40.28], [0.94, 5.38, 39.97], [2.69, 6.91, 39.02], [0.94, 3.32, 38.86], [0.94, 5.83, 37.61], [2.69, 4.42, 37.61], [2.69, 2.08, 37.62], [0.94, 3.34, 36.39], [2.69, 6.92, 36.17], [0.94, 5.38, 35.23], [2.7, 3.71, 34.91], [0.94, 2.18, 33.97], [2.69, 5.77, 33.86], [2.71, 3.31, 32.65], [0.96, 4.69, 32.37], [0.96, 7.07, 32.43], [2.73, 5.9, 31.39], [0.93, 2.31, 31.18], [2.69, 11.74, 45.12], [0.94, 9.84, 45.07], [2.69, 8.22, 44.18], [0.94, 11.81, 43.81], [0.94, 9.34, 42.62], [2.7, 10.69, 42.62], [2.69, 0.92, 42.66], [0.94, 11.84, 41.37], [2.69, 8.24, 41.23], [0.94, 9.77, 40.28], [2.7, 11.46, 39.97], [0.94, 0.82, 39.02], [2.69, 9.4, 38.86], [2.69, 11.91, 37.61], [0.94, 10.5, 37.61], [0.94, 8.16, 37.62], [2.69, 9.43, 36.39], [0.94, 0.84, 36.17], [2.69, 11.46, 35.23], [0.93, 9.8, 34.91], [2.69, 8.26, 33.97], [0.93, 11.86, 33.85], [0.92, 9.4, 32.65], [2.67, 10.78, 32.37], [2.67, 0.98, 32.43], [0.9, 11.99, 31.39], [2.7, 8.39, 31.18]], "largest_force_eV_per_A": 0.031}, "notes_on_the_results": {"warnings": ["The Fermi level has reached r²SCAN's own conduction band, whose carriers hold it back, so the barriers are less sure. The edges are read just behind the relaxed atoms.", "A negative barrier's size isn't reliable, since the edges were corrected after the charge had settled, and the k-mesh misses the band's extremum. It means that there is little or no barrier, and that the other is about the gap."]}, "run_times": ["structure search with the learned potential PET-MAD and D3 (102 atoms): 192 s on 16 vCPUs (AMD EPYC).", "r²SCAN+rVV10 potentials and edges of a bulk crystal in our DFT code (6 atoms): 14 s on 16 vCPUs (Intel Xeon).", "HSE06 band edges of a bulk crystal in our DFT code (6 atoms): 8 s on 16 vCPUs (AMD EPYC).", "r²SCAN+rVV10 relaxation of a slab in our DFT code, 7 runs (48 to 102 atoms): 51 to 428 s each on 16 vCPUs (Intel Xeon).", "r²SCAN+rVV10 single point of a slab in our DFT code, 7 runs (48 to 102 atoms): 86 to 408 s each on 16 vCPUs (Intel Xeon)."]}